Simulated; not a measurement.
{"formula": "CoNi3Ge4", "space_group": "Pm", "property": "plasma frequency and Fermi velocity", "method": {"name": "r²SCAN", "program": "The DFT code and BoltzTraP2 26.3.1", "known_error": "In our tests on 28 metals, its plasma frequencies missed the measured ones by 13% in the median and were mostly too high, most of all in the magnets Fe and FeSn, at 1.7 and 2.6 times the measured."}, "notes": ["BoltzTraP2 interpolated the bands from 511 irreducible k-points. The sums over the Fermi surface are at 300 K, without spin–orbit coupling. The plasma frequency is Drude's, unscreened. All electrons are taken to have one mean free path λ, which isn't calculated. Correlations that make electrons heavier are left out."], "values": {"plasma_frequency_eV": 3.88, "rms_fermi_velocity_1e5_m_per_s": 5.02, "resistivity_times_mean_free_path_1e-16_ohm_m2": 17.5, "lowest_plasma_frequency_eV": 2.71, "highest_plasma_frequency_eV": 4.58, "resistivity_times_mean_free_path_along_best_axis_1e-16_ohm_m2": 14.0, "resistivity_times_mean_free_path_along_worst_axis_1e-16_ohm_m2": 33.6}, "structure": {"cell": {"a": 5.303, "b": 3.386, "c": 5.86, "beta": 90.09}, "sites": [["Co", "1a", 0, 0, 0], ["Ni", "1a", 0.4982, 0, 0.1134], ["Ni", "1b", 0.0081, 0.5, 0.6137], ["Ni", "1b", 0.5075, 0.5, 0.5006], ["Ge", "1a", 0.311, 0, 0.7266], ["Ge", "1a", 0.8167, 0, 0.385], ["Ge", "1b", 0.1902, 0.5, 0.2216], ["Ge", "1b", 0.7014, 0.5, 0.8927]], "relaxed_in": "r²SCAN", "starting_structure": "a guess, made by putting other elements into another crystal's structure, and relaxing or resizing it with learned potentials"}, "ground_state": {"method": "r²SCAN", "program": "dft", "energy_above_hull_meV_per_atom": 0, "magnetic_order": "none"}, "notes_on_the_results": {"notes": ["The plasma frequency is 4.58 eV along b, 4.11 along a and 2.71 along c, with a root mean square of 3.88. On their own k-mesh, these sums have 0.30 states per eV and atom at the Fermi level.", "The resistivity times λ is 14.0 × 10⁻¹⁶ Ω m² along b, 14.3 along a and 33.6 along c, with a harmonic mean of 17.5."]}, "run_times": {"this_property": ["r²SCAN single point with band energies, 3 runs (8 atoms, 420 k-points): from 15 s (bands at 200 k-points) to 20 s (bands at 320 k-points) on 16 vCPUs (AMD EPYC), summing to 54 s.", "BoltzTraP2, band interpolation and Boltzmann transport, 2 runs (8 atoms, 5 bands): 5 s (200 irreducible k-points) and 6 s (511 irreducible k-points) on 4 vCPUs (AMD EPYC).", "Together these used 15 vCPU-minutes."]}}